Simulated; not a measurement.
{"material": "Fm-3m CaSe(100) on Ibam SiSe₂(010)", "family": "junctions of semiconductors and insulators", "design": {"substrate": "SiSe2", "film": "CaSe", "fit": 1}, "method": "One abrupt interface between two stoichiometric slabs in vacuum, at 0 K, with the film strained to the substrate. Indices are on the axes of each space group's standard setting. Each crystal was relaxed beforehand in r²SCAN+rVV10 in VASP. The learned potential PET-MAD ranked its faces and endings, and with D3 chose the arrangement, and but for magnetic metals and some other magnets set the film's thinning and inner displacements and each slab's far face, which DFT holds as they are. r²SCAN+rVV10 in our DFT code (PAW, 480 eV, dipole correction) relaxed up to 6 Å on each side of the interface, and the same atoms of each slab alone, for up to three pairs of endings. The values are those of the pair with the highest work of separation less the cost of its two cuts, which is the potential's less what the bare slabs gain in DFT. Band edges are those of the unstrained bulk crystals in HSE06, plus any spin–orbit shift from r²SCAN in VASP, lined up by the atoms' potentials in each slab's middle, and followed to the interface along any field there.", "check_against_measurements": {"summary": "The valence offsets were compared with published measurements on 103 pairs, whatever face was measured, and the conduction offsets on 40, many of them derived from measured gaps. They were 0.91 and 0.93 eV off (root mean square). Half of the valence offsets were within 0.38 eV, but 19 missed by over 1 eV, and the worst by 3.9 eV. Sorted afterwards, those with a face that is said to be made neutral by a partly filled plane, or with a warning of a field, did no better than predicting no change, and those with a gap of over 6 eV were about 1.2 eV off. The work and the dipole are unchecked. About a fifth of the library was added after this comparison: most of its magnets, ordered alloys and semimetals, every crystal of over 24 atoms, and those with Pr, Nd or a noble gas.", "properties": {"valence offset": {"bar": "missed, with a mean error in a change of 0.92 eV, against a bar of 0.35 and 1.76 for predicting no change", "least_change_taken_as_resolved": "0.95 eV"}, "conduction offset": {"bar": "missed, with a mean error in a change of 0.70 eV, against a bar of 0.35 and 1.42 for predicting no change", "least_change_taken_as_resolved": "0.95 eV"}}}, "known_limit": "Our DFT code often warns that a k-mesh, which is shifted off Γ, lacks the crystal's symmetry. For 107 bulk crystals with that warning, the HSE06 gaps were within 0.1 eV of VASP's. Its effect on the slabs is untested.", "warnings": ["Nothing tests how far the two crystals would react in time, or whether this interface could be grown. Other faces, endings or oxygen contents can give very different values."], "substrate": {"formula": "SiSe2", "space_group": "Ibam", "lattice_lengths_A": [6.008, 9.642, 5.851], "face": "(010)", "cells_in_the_ending": 1, "outer_planes_before_relaxing": "Se₂, Si₂ at 1.2 Å, Se₂ at 2.4 Å", "on_the_relaxed_bare_face": "each element's outermost atom lies at a depth of 0.0 Å for Se and 1.2 Å for Si", "hse06_gap_eV": 2.66, "r2scan_rvv10_gap_without_spin_orbit_coupling_eV": 2.04, "spin_orbit_coupling_included": true, "bare_ionisation_energy_eV": 6.22, "bare_electron_affinity_eV": 3.56}, "film": {"formula": "CaSe", "space_group": "Fm-3m", "lattice_lengths_A": [5.92, 5.92, 5.92], "face": "(100)", "cells_in_the_ending": 1, "outer_planes_before_relaxing": "CaSe, CaSe at 3.0 Å", "on_the_relaxed_bare_face": "each element's outermost atom lies at a depth of 0.0 Å for Se and 0.1 Å for Ca", "note": "The lattice lengths are the unstrained crystal's, and the bare levels the strained film's.", "hse06_gap_eV": 2.85, "r2scan_rvv10_gap_without_spin_orbit_coupling_eV": 2.46, "spin_orbit_coupling_included": true, "bare_ionisation_energy_eV": 5.03, "bare_electron_affinity_eV": 2.18}, "fit": "2 cells of CaSe(100) on 1 of SiSe₂(010), with [010] along [001], in 35.1 Å² and 52 atoms; the film is strained by +1.5% and −1.2% in the plane and +0.2% along its normal", "values": {"valence_offset_eV": 1.5, "conduction_offset_eV": 1.69, "work_of_separation_J_per_m2": 0.36, "shortest_distance_across_A": 3.13, "interface_dipole_eV": 0.31, "alignment": "staggered (type II), with the lower conduction edge in SiSe₂ and the higher valence edge in CaSe"}, "standard_errors": {}, "definitions": {"valence_offset_eV": "The film's valence edge less the substrate's.", "conduction_offset_eV": "The film's conduction edge less the substrate's.", "work_of_separation_J_per_m2": "The energy to part the interface into two relaxed slabs, with the film still strained.", "shortest_distance_across_A": "The shortest distance between an atom of the substrate and one of the film.", "interface_dipole_eV": "How far joining raises the film's levels against the substrate's, from where a common vacuum level puts them."}, "search": ["the learned potential PET-MAD, with D3's dispersion, relaxed 32 placings, and has a work of separation of 0.43 J/m² for this one", "SiSe₂ ends, before relaxing and in one cell of its face, in Se₂, Si₂ at 1.2 Å, Se₂ at 2.4 Å", "CaSe ends, before relaxing and in one cell of its face, in CaSe, CaSe at 3.0 Å"], "other_endings": [], "bonding": "shortest distance across 3.13 Å (Ca–Se, the film's atom first); contacts within 1.17 times their covalent radii and 0.7 Å of both atoms' shortest: Ca–Se 5.7 per nm² at 3.13 Å", "structure": {"cell_A": [[5.851, 0.0, 0.0], [0.0, 6.008, 0.0], [0.0, 0.0, 51.2]], "symbols": "Se Se Si Si Se Se Se Se Si Si Se Se Se Se Si Si Se Se Se Se Si Si Se Se Ca Se Ca Se Ca Se Ca Se Ca Se Ca Se Ca Se Ca Se Ca Se Ca Se Ca Se Ca Se Ca Se Ca Se", "substrate_atoms": 24, "positions_from_the_learned_potential_A": [[5.85, 4.27, 6.76], [2.92, 1.77, 6.75], [4.39, 3.01, 7.98], [1.46, 3.01, 7.97], [5.85, 1.74, 9.18], [2.92, 4.28, 9.19], [2.93, 1.28, 11.64], [0.0, 4.73, 11.64], [1.46, 0.0, 12.84], [4.39, 0.0, 12.84], [2.93, 4.73, 14.03], [0.0, 1.28, 14.03], [0.0, 4.29, 16.46], [2.93, 1.72, 16.46], [4.39, 3.0, 17.66], [1.46, 3.0, 17.66], [0.0, 1.72, 18.85], [2.93, 4.29, 18.85], [2.91, 1.27, 21.28], [5.84, 4.73, 21.28], [1.45, 6.01, 22.47], [4.37, 6.0, 22.47], [2.91, 4.65, 23.61], [5.83, 1.34, 23.61], [5.82, 1.49, 44.34], [5.82, 4.49, 44.45], [5.82, 4.49, 41.49], [5.82, 1.49, 41.45], [5.82, 1.49, 38.51], [5.82, 4.49, 38.51], [5.82, 4.49, 35.55], [5.82, 1.49, 35.55], [5.82, 1.49, 32.58], [5.82, 4.49, 32.58], [5.82, 4.48, 29.57], [5.82, 1.48, 29.65], [5.82, 1.46, 26.73], [5.82, 4.46, 26.63], [2.9, 4.49, 44.34], [2.9, 1.49, 44.45], [2.9, 1.49, 41.49], [2.89, 4.49, 41.45], [2.89, 4.49, 38.51], [2.89, 1.49, 38.51], [2.89, 1.49, 35.55], [2.89, 4.49, 35.55], [2.89, 4.49, 32.58], [2.89, 1.49, 32.58], [2.9, 1.5, 29.57], [2.89, 4.5, 29.65], [2.9, 4.52, 26.73], [2.9, 1.52, 26.63]], "relaxed_positions_A": [[5.85, 4.27, 6.76], [2.92, 1.77, 6.75], [4.39, 3.01, 7.98], [1.46, 3.01, 7.97], [5.85, 1.74, 9.18], [2.92, 4.28, 9.19], [2.93, 1.28, 11.64], [0.0, 4.73, 11.64], [1.46, 0.0, 12.84], [4.39, 0.0, 12.84], [2.93, 4.73, 14.03], [0.0, 1.28, 14.03], [0.0, 4.29, 16.46], [2.93, 1.72, 16.46], [4.39, 3.0, 17.66], [1.46, 3.0, 17.66], [0.0, 1.72, 18.85], [2.93, 4.29, 18.85], [2.91, 1.27, 21.29], [5.84, 4.73, 21.29], [1.45, 6.0, 22.48], [4.38, 6.0, 22.48], [2.91, 4.65, 23.6], [5.84, 1.35, 23.61], [5.83, 1.49, 44.31], [5.83, 4.5, 44.43], [5.83, 4.5, 41.46], [5.82, 1.49, 41.42], [5.82, 1.49, 38.48], [5.82, 4.49, 38.48], [5.82, 4.49, 35.52], [5.82, 1.49, 35.52], [5.82, 1.49, 32.55], [5.82, 4.49, 32.55], [5.82, 4.49, 29.58], [5.82, 1.48, 29.62], [5.82, 1.47, 26.73], [5.82, 4.47, 26.58], [2.9, 4.5, 44.31], [2.9, 1.49, 44.43], [2.9, 1.49, 41.46], [2.9, 4.49, 41.42], [2.9, 4.49, 38.48], [2.9, 1.49, 38.48], [2.9, 1.49, 35.52], [2.9, 4.49, 35.52], [2.9, 4.49, 32.55], [2.9, 1.49, 32.55], [2.9, 1.5, 29.58], [2.9, 4.5, 29.62], [2.9, 4.51, 26.73], [2.9, 1.51, 26.59]], "largest_force_eV_per_A": 0.016}, "run_times": ["structure search with the learned potential PET-MAD and D3 (52 atoms): 73 s on 16 vCPUs (AMD EPYC).", "r²SCAN+rVV10 potentials and edges of a bulk crystal in our DFT code, 2 runs (2 to 6 atoms): 6 to 9 s each on 16 vCPUs (AMD EPYC).", "HSE06 band edges of a bulk crystal in our DFT code, 2 runs (2 to 6 atoms): 5 to 11 s each on 16 vCPUs (AMD EPYC).", "r²SCAN+rVV10 relaxation of a slab in our DFT code, 3 runs (24 to 52 atoms): 32 to 133 s each on 16 vCPUs (AMD EPYC, Intel Xeon).", "r²SCAN+rVV10 single point of a slab in our DFT code, 3 runs (24 to 52 atoms): 17 to 64 s each on 16 vCPUs (AMD EPYC)."]}